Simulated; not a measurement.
{"series": "Reactions of AlF3 in the gas: insertion at Al–F", "what_changes": "the other molecule", "about": "These values are gathered from the members' own records, and the series may have further members that aren't given here. A pair of members is compared in the methods that have both. The methods disagree on it if two put it in opposite orders, each by more than any stated margin, and it's otherwise too close to tell if one is within that margin. Signs are counted likewise. A percentage is null where the mean size is within the margin. Agreement between methods doesn't show that they're right.", "quantities": [{"quantity": "the reaction's enthalpy at 298 K, in kJ/mol", "methods_and_checks": ["Single points in def2-TZVPD in PySCF, on ωB97X-D3(BJ) structures (or in a few cases ωB97X-V's) that the learned potential OrbMol-v2 proposed, with harmonic thermal terms. Each is one reaction of free molecules in the gas, which was listed by rule, and the pair may react faster in another way. Against measurements on small molecules, ωB97M-V missed three of our five marks. Its reaction enthalpies are off by 7 kJ/mol on average (8%) in 27 cases with no transition metal, which passed, and by 20 (24%) in 14 with one, which missed. Its 16 rates of abstraction are off threefold on average, which passed. Its 12 other rates are off twentyfold, and their changes between like cases by 106%, which missed. The worst are its only two of transition metals: Ti(NMe2)4 with NH3 is ten million times too slow, for no known reason, and Fe(CO)4 with H2, which changes spin, 20,000 times too fast. Its 20 activation energies are off by 7 kJ/mol (42%), which missed. In that order CCSD(T), which lacks that Ti case, is off by 6%, 16%, elevenfold, eightfold and 21%. Four more cases have no calculated rate. Nearly all the rates are of silanes and germanes, and none is of Mo, W, Ru, Rh or Ir, nor of an exchange between centres, a silylation, an addition to an oxo or a transfer of O."], "members": [{"member": "AlF3 + GeH2 → Al(GeH2F)F2", "note": "Its own record has doubts. ", "ωB97M-V": -57.7, "PW6B95-D3(BJ)": -64.2, "PBE0-D3(BJ)": -80.0, "r²SCAN-D4": -78.9}, {"member": "AlF3 + SiCl2 → Al(SiCl2F)F2", "ωB97M-V": -97.0, "PW6B95-D3(BJ)": -106.5, "PBE0-D3(BJ)": -121.7, "r²SCAN-D4": -121.0}, {"member": "AlF3 + SiF2 → Al(SiF3)F2", "note": "Its own record has doubts. ", "ωB97M-V": -94.7, "PW6B95-D3(BJ)": -108.7, "PBE0-D3(BJ)": -123.8, "r²SCAN-D4": -125.9}, {"member": "AlF3 + SiH2 → Al(SiH2F)F2", "note": "Its own record has doubts.", "ωB97M-V": -168.8, "PW6B95-D3(BJ)": -183.9, "PBE0-D3(BJ)": -195.9, "r²SCAN-D4": -195.6}, {"member": "AlF3 + SiHCl → Al(SiHClF)F2", "note": "Its own record has doubts.", "ωB97M-V": -138.5, "PW6B95-D3(BJ)": -150.3, "PBE0-D3(BJ)": -164.1, "r²SCAN-D4": -163.7}], "agreement": {"margin": 4.0, "all methods": {"on_each_member's_sign": {"agree": 5, "disagree": 0}, "on_each_pair's_order": {"agree": 9, "disagree": 0, "too_close_to_tell": 1}}, "PW6B95-D3(BJ) against ωB97M-V": {"on_each_member's_sign": {"agree": 5, "disagree": 0}, "on_each_pair's_order": {"agree": 9, "disagree": 0, "too_close_to_tell": 1}, "mean_difference": -11.4, "mean_absolute_difference_as_percent_of_the_mean_size": 10.2, "mean_absolute_difference_in_changes_between_members_as_percent_of_their_mean_size": 8.2}, "PBE0-D3(BJ) against ωB97M-V": {"on_each_member's_sign": {"agree": 5, "disagree": 0}, "on_each_pair's_order": {"agree": 9, "disagree": 0, "too_close_to_tell": 1}, "mean_difference": -25.8, "mean_absolute_difference_as_percent_of_the_mean_size": 23.1, "mean_absolute_difference_in_changes_between_members_as_percent_of_their_mean_size": 6.0}, "r²SCAN-D4 against ωB97M-V": {"on_each_member's_sign": {"agree": 5, "disagree": 0}, "on_each_pair's_order": {"agree": 9, "disagree": 0, "too_close_to_tell": 1}, "mean_difference": -25.7, "mean_absolute_difference_as_percent_of_the_mean_size": 23.1, "mean_absolute_difference_in_changes_between_members_as_percent_of_their_mean_size": 8.6}}}, {"quantity": "the enthalpy of the fastest path's highest saddle over the free reactants at 298 K, in kJ/mol", "methods_and_checks": ["Single points in def2-TZVPD in PySCF, on ωB97X-D3(BJ) structures (or in a few cases ωB97X-V's) that the learned potential OrbMol-v2 proposed, with harmonic thermal terms. Each is one reaction of free molecules in the gas, which was listed by rule, and the pair may react faster in another way. Against measurements on small molecules, ωB97M-V missed three of our five marks. Its reaction enthalpies are off by 7 kJ/mol on average (8%) in 27 cases with no transition metal, which passed, and by 20 (24%) in 14 with one, which missed. Its 16 rates of abstraction are off threefold on average, which passed. Its 12 other rates are off twentyfold, and their changes between like cases by 106%, which missed. The worst are its only two of transition metals: Ti(NMe2)4 with NH3 is ten million times too slow, for no known reason, and Fe(CO)4 with H2, which changes spin, 20,000 times too fast. Its 20 activation energies are off by 7 kJ/mol (42%), which missed. In that order CCSD(T), which lacks that Ti case, is off by 6%, 16%, elevenfold, eightfold and 21%. Four more cases have no calculated rate. Nearly all the rates are of silanes and germanes, and none is of Mo, W, Ru, Rh or Ir, nor of an exchange between centres, a silylation, an addition to an oxo or a transfer of O."], "members": [{"member": "AlF3 + GeH2 → Al(GeH2F)F2", "note": "Its own record has doubts.", "ωB97M-V": -47.4, "PW6B95-D3(BJ)": -53.2, "PBE0-D3(BJ)": -66.4, "r²SCAN-D4": -69.0}, {"member": "AlF3 + SiH2 → Al(SiH2F)F2", "note": "Its own record has doubts.", "ωB97M-V": -130.7, "PW6B95-D3(BJ)": -144.5, "PBE0-D3(BJ)": -151.0, "r²SCAN-D4": -156.6}, {"member": "AlF3 + SiHCl → Al(SiHClF)F2", "note": "Its own record has doubts.", "ωB97M-V": -70.3, "PW6B95-D3(BJ)": -79.1, "PBE0-D3(BJ)": -84.9, "r²SCAN-D4": -86.7}], "agreement": {"margin": 4.0, "all methods": {"on_each_member's_sign": {"agree": 3, "disagree": 0}, "on_each_pair's_order": {"agree": 3, "disagree": 0}}, "PW6B95-D3(BJ) against ωB97M-V": {"on_each_member's_sign": {"agree": 3, "disagree": 0}, "on_each_pair's_order": {"agree": 3, "disagree": 0}, "mean_difference": -9.47, "mean_absolute_difference_as_percent_of_the_mean_size": 11.4, "mean_absolute_difference_in_changes_between_members_as_percent_of_their_mean_size": 9.6}, "PBE0-D3(BJ) against ωB97M-V": {"on_each_member's_sign": {"agree": 3, "disagree": 0}, "on_each_pair's_order": {"agree": 3, "disagree": 0}, "mean_difference": -18.0, "mean_absolute_difference_as_percent_of_the_mean_size": 21.7, "mean_absolute_difference_in_changes_between_members_as_percent_of_their_mean_size": 6.8}, "r²SCAN-D4 against ωB97M-V": {"on_each_member's_sign": {"agree": 3, "disagree": 0}, "on_each_pair's_order": {"agree": 3, "disagree": 0}, "mean_difference": -21.3, "mean_absolute_difference_as_percent_of_the_mean_size": 25.7, "mean_absolute_difference_in_changes_between_members_as_percent_of_their_mean_size": 11.4}}}]}